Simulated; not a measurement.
{"title": "Electromigration barriers: the Si antisite with a vacancy in VSi2", "crystal": {"formula": "VSi2", "structure": "C40", "space group": "P6_222 (180)", "r²SCAN conventional cell's edges in Å, and its angles": [4.53, 4.53, 6.326, 90.0, 90.0, 120.0]}, "method": "Plane-wave PAW DFT in our DFT code, in a periodic cell of 162 sites, at the perfect crystal's lattice at 0 K, with no spin–orbit coupling or zero-point energy. The learned potential PET-MAD proposed the starting structures, and gives none of the values. Structures and vibrations are r²SCAN's, without spin, with 0.25 eV of Gaussian smearing and k-points about 0.25 Å⁻¹ apart. Energies are single points on an interpolated mesh that is three times as fine, extrapolated from 0.15 eV of smearing to none, each with a search for lower electronic and magnetic states at 0.27 Å⁻¹. PBEsol and RPBE take those structures, scaled to their own volumes of the crystal. The smooth cutoff's middle is 390 eV in r²SCAN and 360 eV in the others. Each energy is corrected to zero pressure, by r²SCAN's stress and bulk modulus. The vibrations of form 2 and the saddle of hop 8 were run separately, in 51 minutes on an H100, and aren't among its listed runs.", "lab_check": "This method missed its lab check. The main method differed from the measured values of 12 energies of vacancies' formation and migration by 12% on average; 5 elements' activation energies of self-diffusion by 3% on average; 5 elements' diffusion coefficients at high temperatures by a factor of 6.9 on average (all too low); 7 tracers' activation energies in compounds by 27% on average (5 too high); and 4 tracers' diffusion coefficients in compounds by a factor of 110 on average (all too low). Those are in Al, Co, Cu, Mo, MoSi2, Ni2Si, Ni3Al, NiAl, TiAl and W, and we found no firm value for Ru, Rh or Ir. Only the compounds' tracers were outside our limits. Compounds were taken as exactly stoichiometric, though a slight excess of one element can move their energies by more than these misses.", "our_tests": "In r²SCAN, in five or six crystals of high symmetry, cells of over twice the size moved 24 single defects' formation energies by 2% on average (0.13 eV at most), and 10 vacancies' barriers by 2% (0.08 eV). One of those cells' 9 searches for an interstitial missed its lowest form, by 0.2 eV. Denser k-points moved such energies by under 1% on average, and prefactors by up to threefold. A second search, on another potential, repeated 20 of 20 defects' barriers, and VASP's single points differed on 13 by under 1% on average (0.04 eV at most). A search can still miss a lower form or route. ", "about": "As this defect travels it carries 1 Si atom with it and 2 V atoms the other way. A migration barrier is the highest saddle of the lowest route found on which the defect advances without end, over the lowest form that has the same atoms, which needn't lie on that route. How much it carries depends on its number too, so the activation energy adds its formation energy, with atoms taken from or given to the bulk. That is an effective energy at 300 °C, with the chemical potentials that the bulk's single defects set at the exact composition. Rates are from classical harmonic transition-state theory, with the forms in equilibrium with each other, and are poor for barriers under about 0.15 eV. All methods use r²SCAN's vibrations of all the free atoms, in which any mode under 1.0 THz counts as that, but for a saddle's unstable one. Diffusion is that of a walk on the listed hops. A hop with no prefactor of its own takes that of r²SCAN's limiting one, and a form with no vibrations of its own takes the entropy of r²SCAN's lowest. The walk's count of parallel paths can be threefold off. The temperatures stand for a working chip, an accelerated test and the hottest step in making its wiring, at zero pressure. The current's force isn't calculated here. Lengths are in Å, volumes in Å³, charges in e and moments in μB. Directions have three indices. Bader charges are rough, and are left out where the program found their basins unstable.", "search": {"about": "The potential tried hops of near atoms of either element into an empty site, and of two in a chain where one alone fell back. The defect had to stay within about 5 Å across, with at most three further misplaced atoms or empty sites. It sought no saddle over 7 eV. r²SCAN screened the likely hops by single points, and refined the lowest routes by climbing-image elastic bands.", "on the potential": {"forms": 181, "elastic bands": 588}, "in r²SCAN": {"single points": 38, "relaxations": 12, "elastic bands": 17}}, "effective formation energy of its lowest form, eV": {"r²SCAN": 5.23, "PBEsol": 5.04, "RPBE": 4.81, "spread": "0.42 eV, or 8% of their mean size"}, "binding energy of form 1 against its parts far apart (V vacancy and Si on V's site), in eV, positive if bound": {"r²SCAN": 0.33, "PBEsol": 0.32, "RPBE": 0.32}, "supercell": [[0.0, 0.0, 12.6521], [13.5893, 0.0, 0.0], [-6.7947, 11.7687, 0.0]], "perfect crystal, in r²SCAN": {"Si": {"mean Bader charge": -0.44, "mean Bader volume": 13.9}, "V": {"mean Bader charge": 0.87, "mean Bader volume": 9.7}}, "forms, with energies over each method's lowest": [{"form": 1, "energy, eV": {"r²SCAN": 0.0, "PBEsol": 0.0, "RPBE": 0.0}, "in r²SCAN": {"parts": [{"part": "V vacancy", "neighbours": {"Si": "1 at 2.26, 1 at 2.39, 1 at 2.41, 1 at 2.43, 1 at 2.53, 4 at 2.60, 1 at 2.63", "V": "1 at 3.10, 3 at 3.12"}, "neighbours in the perfect cell": {"Si": "4 at 2.49, 4 at 2.60, 2 at 2.65", "V": "4 at 3.09"}, "neighbours' mean Bader charges": {"Si": -0.32, "V": 0.85}}, {"part": "Si on V's site", "neighbours": {"Si": "1 at 2.41, 1 at 2.47, 1 at 2.51, 2 at 2.54, 2 at 2.63, 1 at 2.83, 1 at 2.92", "V": "1 at 2.73, 1 at 2.78"}, "Bader charge": -0.02, "Bader volume": 13.4}], "the parts' distances from each other, from an antisite's lattice site": [4.45], "structure": {"elements, in order": "Si109V52", "positions": [[2.2956, 2.59, 3.1875], [-1.1503, 3.2792, 5.2645], [1.3713, 3.3987, 1.0652], [0.054, 1.2353, 3.2404], [3.3357, 0.6355, 5.2263], [1.3215, 0.5959, 1.2005], [2.2515, 2.6414, 9.5051], [-1.1777, 3.2847, 11.5457], [1.167, 3.2848, 7.3884], [0.0034, 1.2836, 9.495], [3.4182, 0.6351, 11.6112], [1.1009, 0.627, 7.3795], [0.0063, 6.561, 3.1611], [-3.4192, 7.2029, 5.2675], [-1.0979, 7.2197, 1.0513], [-2.2456, 5.1694, 3.1651], [1.1568, 4.5546, 5.2626], [-1.1314, 4.6553, 1.0581], [-0.0008, 6.5686, 9.4834], [-3.4268, 7.2091, 11.5994], [-1.1097, 7.2014, 7.3786], [-2.2647, 5.1971, 9.4816], [1.1516, 4.5854, 11.5847], [-1.159, 4.5575, 7.3741], [-2.2732, 10.4822, 3.1938], [-5.5867, 11.1404, 5.2157], [-3.4196, 11.1181, 1.0963], [-4.526, 9.1387, 3.1655], [-1.1106, 8.4808, 5.2719], [-3.4313, 8.4914, 1.0617], [-2.2783, 10.4916, 9.4855], [-5.7087, 11.1894, 11.6254], [-3.3777, 11.1428, 7.3777], [-4.5335, 9.1323, 9.4921], [-1.1149, 8.491, 11.5935], [-3.4291, 8.485, 7.3858], [6.7914, 2.6323, 3.1618], [3.3735, 3.2819, 5.2744], [5.7061, 3.2835, 1.0552], [4.5374, 1.2735, 3.1494], [7.9462, 0.6342, 5.2727], [5.6376, 0.643, 1.0493], [6.786, 2.6451, 9.484], [3.371, 3.2986, 11.5996], [5.6804, 3.2818, 7.3797], [4.5162, 1.2774, 9.4973], [7.9399, 0.6358, 11.5958], [5.6185, 0.6416, 7.3829], [4.5405, 6.5719, 3.1654], [1.1086, 7.2028, 5.2688], [3.4313, 7.2253, 1.0528], [2.2838, 5.1738, 3.1623], [5.6946, 4.5663, 5.2745], [3.4599, 4.6136, 1.0577], [4.5325, 6.5758, 9.4867], [1.1045, 7.2172, 11.5925], [3.4246, 7.2081, 7.3801], [2.2698, 5.2041, 9.4851], [5.6932, 4.5692, 11.5945], [3.3717, 4.5638, 7.3798], [2.2598, 10.484, 3.164], [-1.1672, 11.1281, 5.2825], [1.1586, 11.1311, 1.054], [-0.0106, 9.1218, 3.1684], [3.4299, 8.4824, 5.2713], [1.1076, 8.4907, 1.0566], [2.2538, 10.4835, 9.484], [-1.1753, 11.129, 11.5957], [1.1494, 11.1271, 7.3782], [-0.0062, 9.1226, 9.4863], [3.4191, 8.493, 11.5942], [1.1017, 8.4811, 7.3774], [11.3539, 2.549, 3.1714], [7.9026, 3.2802, 5.266], [10.1997, 3.2487, 1.0248], [9.0606, 1.2638, 3.1643], [12.4726, 0.6344, 5.3056], [10.1284, 0.6234, 1.0497], [11.3065, 2.6327, 9.4611], [7.8967, 3.2804, 11.5917], [10.214, 3.2822, 7.3721], [9.0428, 1.2698, 9.4786], [12.4089, 0.6944, 11.5907], [10.1596, 0.634, 7.3775], [9.0677, 6.5757, 3.1598], [5.6448, 7.206, 5.2725], [7.9547, 7.2054, 1.0535], [6.8066, 5.1918, 3.1626], [10.2207, 4.5486, 5.2646], [7.9163, 4.5557, 1.0496], [9.0574, 6.5725, 9.487], [5.6367, 7.2188, 11.5957], [7.9489, 7.2051, 7.3777], [6.7956, 5.202, 9.4873], [10.2036, 4.5576, 11.5894], [7.8963, 4.5603, 7.3765], [6.7947, 10.4771, 3.1426], [3.3619, 11.1231, 5.2766], [5.6538, 11.1214, 1.0706], [4.5401, 9.1306, 3.1624], [7.9636, 8.4939, 5.2686], [5.6429, 8.4984, 1.0584], [6.7946, 10.5035, 9.5071], [3.3532, 11.134, 11.5894], [5.6964, 11.1245, 7.3876], [4.5316, 9.1312, 9.4888], [7.9511, 8.4998, 11.5948], [5.639, 8.4876, 7.3804], [-0.6878, 2.1477, 1.0718], [1.1417, 1.9735, 5.305], [-1.1331, 1.9604, 7.3827], [1.0911, 1.9988, 11.6571], [2.257, 0.0019, 9.4981], [-3.3786, 5.8553, 1.0555], [-1.1323, 5.8785, 5.2663], [0.0218, 3.8851, 3.1221], [-3.4001, 5.8795, 7.3754], [-1.1366, 5.8841, 11.5887], [-0.0008, 3.9293, 9.4779], [-5.6705, 9.8198, 1.039], [-3.3982, 9.798, 5.29], [-2.2587, 7.8289, 3.1572], [-5.6689, 9.8103, 7.3861], [-3.4025, 9.813, 11.5993], [-2.2668, 7.8421, 9.4869], [3.4264, 1.9813, 1.0478], [5.6492, 1.9599, 5.267], [6.7767, -0.0087, 3.1652], [3.3963, 1.9624, 7.3883], [5.6582, 1.9633, 11.5953], [6.7846, -0.0035, 9.4865], [1.1588, 5.9038, 1.053], [3.3998, 5.8899, 5.2702], [4.5505, 3.9301, 3.1743], [1.1317, 5.8842, 7.3766], [3.4057, 5.8989, 11.5917], [4.5267, 3.923, 9.4936], [-1.1483, 9.8086, 1.0646], [1.1339, 9.8013, 5.2726], [2.2682, 7.8432, 3.1624], [-1.139, 9.8061, 7.3831], [1.1158, 9.8068, 11.5961], [2.2641, 7.8482, 9.485], [7.9224, 1.9543, 1.0545], [10.1835, 1.9552, 5.2793], [11.3225, -0.0114, 3.1914], [7.916, 1.9591, 7.3777], [10.1699, 1.9485, 11.5616], [11.3131, -0.0034, 9.4749], [5.6829, 5.8963, 1.0546], [7.9351, 5.8767, 5.2677], [9.082, 3.8959, 3.1484], [5.6622, 5.8855, 7.3811], [7.9233, 5.8896, 11.5962], [9.0563, 3.9218, 9.48], [3.3863, 9.8073, 1.0506], [5.6809, 9.8084, 5.2694], [6.7994, 7.8333, 3.1666], [3.3965, 9.8054, 7.3783], [5.6485, 9.8382, 11.6098], [6.7948, 7.8537, 9.4913]]}}}, {"form": 2, "energy, eV": {"r²SCAN": 0.12, "PBEsol": 0.12, "RPBE": 0.12}, "in r²SCAN": {"parts": ["V vacancy", "Si on V's site"], "the parts' distances from each other, from an antisite's lattice site": [4.45], "its vibrations' entropy over form 1's, with thermal expansion, in k": 0.9, "its share of these defects at 300 °C": 0.18}}, {"form": 3, "energy, eV": {"r²SCAN": 0.26, "PBEsol": 0.25, "RPBE": 0.24}, "in r²SCAN": {"parts": ["V vacancy", "Si on V's site"], "the parts' distances from each other, from an antisite's lattice site": [4.53]}}, {"form": 4, "energy, eV": {"r²SCAN": 0.28, "PBEsol": 0.26, "RPBE": 0.25}, "in r²SCAN": {"parts": ["V vacancy", "Si on V's site"], "the parts' distances from each other, from an antisite's lattice site": [4.53]}}, {"form": 5, "energy, eV": {"r²SCAN": 0.3, "PBEsol": 0.27, "RPBE": 0.27}, "in r²SCAN": {"parts": ["V vacancy", "Si on V's site"], "the parts' distances from each other, from an antisite's lattice site": [4.79]}}, {"form": 6, "energy, eV": {"r²SCAN": 2.25, "PBEsol": 2.17, "RPBE": 2.12}, "in r²SCAN": {"parts": ["Si vacancy", "Si on V's site", "Si on V's site"], "the parts' distances from each other, from an antisite's lattice site": [2.49, 2.65, 3.09]}}, {"form": 7, "energy, eV": {"r²SCAN": 3.03, "PBEsol": 3.42, "RPBE": 2.91}, "in r²SCAN": {"parts": ["V vacancy", "V vacancy", {"part": "Si interstitial", "neighbours": {"Si": "3 at 2.17, 1 at 2.19", "V": "1 at 2.48, 2 at 2.57"}}], "the parts' distances from each other": [4.79, 5.0, 2.39], "other atoms far off any site, with that distance": [["Si", 0.63]]}}, {"form": 8, "energy, eV": {"r²SCAN": 3.52, "PBEsol": 3.43, "RPBE": 3.26}, "in r²SCAN": {"parts": ["V vacancy", "Si on V's site", "Si on V's site", {"part": "V on Si's site", "moment": 0.91}], "the parts' distances from each other, from an antisite's lattice site": [3.09, 4.79, 2.49, 3.09, 2.65, 2.49], "other atoms far off any site, with that distance": [["V", 0.67]]}}, {"form": 9, "energy, eV": {"r²SCAN": 3.73, "PBEsol": 3.63, "RPBE": 3.5}, "in r²SCAN": {"parts": ["V vacancy", "Si on V's site", "Si on V's site", {"part": "V on Si's site", "moment": 1.05}], "the parts' distances from each other, from an antisite's lattice site": [3.09, 3.09, 2.65, 4.79, 2.49, 2.49]}}, {"form": 10, "energy, eV": {"r²SCAN": 4.27, "PBEsol": 4.49, "RPBE": 4.06}, "in r²SCAN": {"parts": ["V vacancy", "V vacancy", "Si on V's site", {"part": "V interstitial", "neighbours": {"Si": "1 at 2.16, 1 at 2.29, 2 at 2.46, 2 at 2.55"}, "moment": 0.68}], "dumbbell": "V and Si share Si's site, 2.29 Å apart along about ⟨210⟩.", "the parts' distances from each other, from an antisite's lattice site": [4.53, 4.53, 2.29, 4.53, 2.28, 3.63], "other atoms far off any site, with that distance": [["Si", 1.31], ["Si", 0.86]]}}], "hops, with energies likewise": [{"hop": 1, "from form": 4, "to form": 3, "moves": ["Si goes 0.88 Å along about ⟨210⟩"], "saddle, eV": {"r²SCAN": 0.31, "PBEsol": 0.28, "RPBE": 0.29}}, {"hop": 2, "from form": 5, "to form": 5, "moves": ["Si goes 1.81 Å, from Si's site to V's site", "Si goes 1.81 Å, from V's site to Si's site"], "saddle, eV": {"r²SCAN": 0.56, "PBEsol": 0.57, "RPBE": 0.48}}, {"hop": 3, "from form": 1, "to form": 1, "moves": ["Si goes 3.02 Å, from Si's site to Si's site", "Si goes 2.55 Å, from Si's site to V's site", "Si goes 2.14 Å along about ⟨01-2⟩, from V's site to Si's site"], "saddle, eV": {"r²SCAN": 2.96, "PBEsol": 2.98, "RPBE": 2.68}}, {"hop": 4, "from form": 4, "to form": 4, "moves": ["Si goes 3.73 Å, from V's site to V's site", "Si swings aside and back"], "saddle, eV": {"r²SCAN": 3.21, "PBEsol": 3.67, "RPBE": 3.11}}, {"hop": 5, "from form": 5, "to form": 7, "moves": ["Si goes 2.08 Å, from Si's site to Si's site", "Si goes 2.06 Å, from V's site to Si's site", "Si goes 1.63 Å along about ⟨121⟩, from Si's site to off the sites"], "saddle, eV": {"r²SCAN": 3.58, "PBEsol": 3.78, "RPBE": 3.34}}, {"hop": 6, "from form": 6, "to form": 6, "moves": ["Si goes 3.21 Å, from Si's site to Si's site"], "saddle, eV": {"r²SCAN": 3.99, "PBEsol": 4.08, "RPBE": 3.78}}, {"hop": 7, "from form": 9, "to form": 5, "moves": ["Si goes 2.12 Å along about ⟨2-12⟩, from V's site to Si's site", "V goes 2.06 Å along about ⟨120⟩, from Si's site to V's site"], "saddle, eV": {"r²SCAN": 4.24, "PBEsol": 4.04, "RPBE": 3.9}, "note": "To within 0.15 Å, its saddle is also that of this hop in another orientation, and they share its rate in the diffusion."}, {"hop": 8, "from form": 8, "to form": 6, "moves": ["V goes 2.49 Å, from Si's site to V's site"], "saddle, eV": {"r²SCAN": 4.43, "PBEsol": 4.38, "RPBE": 4.15}, "r²SCAN Vineyard prefactor from form 1, THz": 570.0}, {"hop": 9, "from form": 9, "to form": 8, "moves": ["Si goes 3.54 Å along about ⟨02-1⟩, from V's site to V's site"], "saddle, eV": {"r²SCAN": 4.65, "PBEsol": 4.58, "RPBE": 4.24}, "r²SCAN Vineyard prefactor from form 1, THz": 45.0}, {"hop": 10, "from form": 1, "to form": 5, "moves": ["V goes 3.13 Å, from V's site to V's site", "Si swings aside and back"], "saddle, eV": {"r²SCAN": 4.59, "PBEsol": 4.66, "RPBE": 4.18}, "r²SCAN Vineyard prefactor from form 1, THz": 32.0}, {"hop": 11, "from form": 1, "to form": 4, "moves": ["V goes 3.14 Å, from V's site to V's site"], "saddle, eV": {"r²SCAN": 4.79, "PBEsol": 4.82, "RPBE": 4.49}}, {"hop": 12, "from form": 10, "to form": 3, "moves": ["V goes 2.26 Å, from off the sites to V's site", "Si goes 1.37 Å along about ⟨210⟩, from off the sites to Si's site"], "saddle, eV": {"r²SCAN": 4.86, "PBEsol": 5.01, "RPBE": 4.58}}], "directions": {"in the basal plane": {"the hops in one period of r²SCAN's route, each in some orientation and sense": [9, 8, 6, 8, 9, 7, 10, 3, 10, 2, 10, 3, 10, 7], "limiting hop": {"r²SCAN": 9, "PBEsol": 10, "RPBE": 9}, "migration barrier, eV": {"r²SCAN": 4.65, "PBEsol": 4.66, "RPBE": 4.24, "spread": "0.42 eV, or 9% of their mean size"}, "activation energy, with its formation, eV": {"r²SCAN": 9.88, "PBEsol": 9.7, "RPBE": 9.05, "spread": "0.83 eV, or 9% of their mean size"}, "r²SCAN migration volume": 11.8, "rates": {"r²SCAN unstable mode, i THz": 3.0, "r²SCAN Vineyard prefactor from form 1, in the fixed cell, THz": 45.0, "prefactor with thermal expansion, as used, THz": 4600.0, "prefactor in a method with another limiting hop or lowest form, from r²SCAN's vibrations of those, with thermal expansion, as used, THz": {"PBEsol": 7000.0}, "log10 of the passages over one such saddle each way, per second, over the number of defects in the lowest form": {"100 °C": {"r²SCAN": -47.1, "PBEsol": -47.1, "RPBE": -41.6, "spread": 5.5}, "300 °C": {"r²SCAN": -25.2, "PBEsol": -25.1, "RPBE": -21.6, "spread": 3.6}, "400 °C": {"r²SCAN": -19.2, "PBEsol": -19.0, "RPBE": -16.1, "spread": 3.1}}}, "log10 of the defect's own diffusion coefficient at 300 °C, in cm²/s": {"r²SCAN": -41.1, "PBEsol": -41.3, "RPBE": -37.6}, "limiting saddle, in r²SCAN": {"moving atoms": [{"element": "Si", "off the straight line": 0.4, "neighbours": {"Si": "2 at 2.27, 1 at 2.35, 1 at 2.74, 1 at 2.85", "V": "1 at 2.33"}, "Bader charge": -0.28, "Bader volume": 16.2}], "structure": {"elements, in order": "Si109V52", "positions": [[0.2805, 3.0327, 4.0961], [-1.4578, 3.3612, 5.511], [1.126, 3.2008, 1.0907], [2.3105, 2.3368, 3.1322], [3.4035, 0.6487, 5.2578], [1.3316, 0.6006, 0.9652], [2.2749, 2.6647, 9.4646], [-1.122, 3.3992, 11.4799], [1.1165, 3.2069, 7.3479], [0.0332, 1.2845, 9.4518], [3.4466, 0.6299, 11.5744], [1.1413, 0.7332, 7.2975], [-0.0029, 6.5443, 3.17], [-3.434, 7.2277, 5.282], [-1.0905, 7.2147, 1.0616], [-2.2585, 5.1855, 3.183], [1.1957, 4.709, 5.3158], [-1.081, 4.662, 1.0714], [0.0102, 6.5865, 9.4992], [-3.4157, 7.2099, 11.601], [-1.1081, 7.2306, 7.3924], [-2.274, 5.2205, 9.5085], [1.1904, 4.5417, 11.6005], [-1.1315, 4.6203, 7.4532], [-2.2461, 10.4637, 3.1655], [-5.669, 11.1475, 5.2619], [-3.305, 11.098, 1.0364], [-4.5141, 9.1012, 3.1657], [-1.1179, 8.4906, 5.2778], [-3.4108, 8.4773, 1.0567], [-2.2595, 10.5005, 9.4836], [-5.6586, 11.107, 11.5905], [-3.3721, 11.1474, 7.3716], [-4.532, 9.1361, 9.4915], [-1.0954, 8.4849, 11.5976], [-3.4198, 8.4982, 7.3915], [6.7882, 2.6358, 3.1705], [3.3781, 3.2553, 5.2943], [5.6869, 3.2791, 1.0591], [4.5644, 1.2249, 3.1616], [7.9379, 0.6362, 5.2905], [5.6674, 0.6285, 1.049], [6.8037, 2.6547, 9.4968], [3.3803, 3.2772, 11.5809], [5.6828, 3.2822, 7.3835], [4.5384, 1.2883, 9.4852], [7.9625, 0.633, 11.6143], [5.6418, 0.6416, 7.38], [4.5271, 6.5708, 3.1682], [1.0912, 7.2351, 5.2748], [3.4252, 7.1964, 1.0649], [2.2796, 5.2363, 3.1276], [5.6631, 4.5554, 5.2806], [3.3611, 4.5393, 1.0489], [4.5361, 6.5791, 9.4956], [1.1199, 7.202, 11.6042], [3.4281, 7.2097, 7.3866], [2.2701, 5.2103, 9.4955], [5.6931, 4.5642, 11.604], [3.3652, 4.5555, 7.3886], [2.2631, 10.4899, 3.1883], [-1.1733, 11.1341, 5.2784], [1.1374, 11.0968, 1.0657], [0.0078, 9.0947, 3.1733], [3.4222, 8.4962, 5.2804], [1.1188, 8.4687, 1.0657], [2.2713, 10.4984, 9.502], [-1.1429, 11.1192, 11.5922], [1.1626, 11.1321, 7.3949], [0.0065, 9.1327, 9.4972], [3.4325, 8.4877, 11.6107], [1.114, 8.4925, 7.3951], [11.315, 2.5589, 3.2172], [7.874, 3.2867, 5.2842], [10.0837, 3.3361, 1.0556], [9.05, 1.2828, 3.1857], [12.5797, 0.7411, 5.2031], [10.0446, 0.5705, 1.0854], [11.3168, 2.6382, 9.4918], [7.9072, 3.2836, 11.6119], [10.1944, 3.3057, 7.4089], [9.0691, 1.2901, 9.5127], [12.5148, 0.6242, 11.5128], [10.1645, 0.6393, 7.4033], [9.0617, 6.5568, 3.1745], [5.6348, 7.2119, 5.2828], [7.9608, 7.2103, 1.0623], [6.7774, 5.1963, 3.1788], [10.1145, 4.6358, 5.2848], [7.8678, 4.5735, 1.0685], [9.0506, 6.5824, 9.4998], [5.6449, 7.2082, 11.6087], [7.95, 7.2228, 7.3868], [6.7935, 5.2144, 9.4998], [10.2176, 4.5774, 11.6104], [7.8882, 4.5741, 7.3954], [6.8346, 10.5258, 3.1954], [3.3852, 11.1389, 5.3181], [5.7178, 11.1358, 1.0959], [4.5434, 9.1255, 3.1775], [7.948, 8.5027, 5.2763], [5.6426, 8.4851, 1.0687], [6.7916, 10.507, 9.4759], [3.3876, 11.1271, 11.6051], [5.6955, 11.1644, 7.3548], [4.5402, 9.1369, 9.5023], [7.966, 8.4749, 11.6007], [5.6362, 8.496, 7.3909], [-1.3724, 2.1508, 0.781], [2.3313, -0.0936, 3.1247], [-1.1492, 1.9627, 7.428], [1.165, 1.9722, 11.5394], [2.2669, 0.0046, 9.4837], [-3.3858, 5.8861, 1.0678], [-1.1638, 5.8993, 5.3029], [-0.2155, 1.2974, 2.6233], [-3.41, 5.9048, 7.4088], [-1.1318, 5.908, 11.5911], [0.0279, 3.9406, 9.4772], [-5.6477, 9.7785, 1.0476], [-3.3946, 9.8052, 5.2779], [-2.2626, 7.8326, 3.1677], [-5.6527, 9.8278, 7.3739], [-3.3797, 9.7982, 11.5919], [-2.2607, 7.853, 9.4954], [3.4751, 1.9627, 1.0176], [5.6748, 1.953, 5.2718], [6.8025, -0.0198, 3.1749], [3.4055, 1.9622, 7.3837], [5.6751, 1.9588, 11.598], [6.8074, 0.0143, 9.4979], [1.1262, 5.8508, 1.0473], [3.3797, 5.8638, 5.2622], [4.4887, 3.8909, 3.1693], [1.1281, 5.89, 7.4007], [3.4122, 5.8873, 11.6024], [4.539, 3.935, 9.4915], [-1.105, 9.7948, 1.0563], [1.1319, 9.8123, 5.2831], [2.2747, 7.8606, 3.1731], [-1.1228, 9.8114, 7.3851], [1.1423, 9.8012, 11.6059], [2.2751, 7.8529, 9.5006], [7.9041, 1.9512, 1.0658], [10.1448, 1.9684, 5.3099], [11.2851, -0.0139, 3.2172], [7.9303, 1.9685, 7.3923], [10.2462, 1.952, 11.6636], [11.3275, 0.0022, 9.4898], [5.6611, 5.8813, 1.0653], [7.898, 5.8966, 5.2814], [9.0659, 3.9119, 3.1742], [5.6609, 5.8902, 7.3892], [7.9331, 5.8838, 11.6069], [9.0578, 3.9391, 9.508], [3.4127, 9.8163, 1.0715], [5.6702, 9.8123, 5.2812], [6.796, 7.8444, 3.1719], [3.3986, 9.8064, 7.3955], [5.6794, 9.8341, 11.6303], [6.7975, 7.8634, 9.4987]]}}}, "along c": {"the hops in one period of r²SCAN's route, each in some orientation and sense": [10, 2, 10, 3, 10, 2, 10, 3, 10, 2, 10, 3, 10, 2, 10, 3, 10, 2, 10, 3, 10, 2, 10, 3], "limiting hop": {"r²SCAN": 10, "PBEsol": 9, "RPBE": 10}, "migration barrier, eV": {"r²SCAN": 4.59, "PBEsol": 4.58, "RPBE": 4.18, "spread": "0.40 eV, or 9% of their mean size"}, "activation energy, with its formation, eV": {"r²SCAN": 9.82, "PBEsol": 9.61, "RPBE": 8.99, "spread": "0.82 eV, or 9% of their mean size"}, "r²SCAN migration volume": 13.7, "rates": {"r²SCAN unstable mode, i THz": 3.3, "r²SCAN Vineyard prefactor from form 1, in the fixed cell, THz": 32.0, "prefactor with thermal expansion, as used, THz": 7000.0, "prefactor in a method with another limiting hop or lowest form, from r²SCAN's vibrations of those, with thermal expansion, as used, THz": {"PBEsol": 4600.0}, "log10 of the passages over one such saddle each way, per second, over the number of defects in the lowest form": {"100 °C": {"r²SCAN": -46.1, "PBEsol": -46.1, "RPBE": -40.7, "spread": 5.4}, "300 °C": {"r²SCAN": -24.5, "PBEsol": -24.6, "RPBE": -20.9, "spread": 3.7}, "400 °C": {"r²SCAN": -18.5, "PBEsol": -18.6, "RPBE": -15.5, "spread": 3.1}}}, "log10 of the defect's own diffusion coefficient at 300 °C, in cm²/s": {"r²SCAN": -40.5, "PBEsol": -40.5, "RPBE": -36.9}, "limiting saddle, in r²SCAN": {"moving atoms": [{"element": "V", "off the straight line": 0.68, "neighbours": {"Si": "1 at 2.29, 1 at 2.31, 1 at 2.37, 1 at 2.53, 1 at 2.58, 1 at 2.59, 1 at 2.67"}, "moment": 1.23}, {"element": "Si", "off the straight line": 0.7, "neighbours": {"Si": "1 at 2.21, 1 at 2.29, 1 at 2.47, 1 at 2.77", "V": "1 at 2.29, 1 at 2.47, 1 at 2.52"}}], "structure": {"elements, in order": "Si109V52", "positions": [[2.3287, 2.8148, 3.1699], [-1.0732, 3.2694, 5.3039], [1.2229, 3.348, 1.0452], [-0.5389, 1.583, 2.4673], [3.3159, 0.6404, 5.2532], [1.3146, 0.5707, 1.1859], [2.2616, 2.655, 9.4996], [-1.167, 3.5169, 11.3642], [1.147, 3.1891, 7.2971], [0.0434, 1.2956, 9.4627], [3.4331, 0.6346, 11.6218], [1.1832, 0.7184, 7.3647], [0.0134, 6.5817, 3.1723], [-3.3989, 7.1962, 5.2873], [-1.0944, 7.226, 1.0637], [-2.2403, 5.2275, 3.1725], [1.1814, 4.5701, 5.2628], [-1.1337, 4.6537, 1.0562], [0.0231, 6.5807, 9.4831], [-3.415, 7.2199, 11.6095], [-1.0988, 7.2041, 7.3884], [-2.2522, 5.2181, 9.4758], [1.1833, 4.5863, 11.5866], [-1.1504, 4.5513, 7.3709], [-2.2678, 10.4713, 3.203], [-5.6285, 10.9466, 5.4028], [-3.4096, 11.1107, 1.1073], [-4.491, 9.1099, 3.1805], [-1.092, 8.481, 5.2845], [-3.416, 8.4919, 1.071], [-2.2559, 10.4892, 9.5017], [-5.6511, 11.1345, 11.6335], [-3.3604, 11.1405, 7.3897], [-4.5089, 9.1207, 9.5221], [-1.0987, 8.5069, 11.6064], [-3.4123, 8.472, 7.4087], [6.7915, 2.6306, 3.1795], [3.4067, 3.2782, 5.3245], [5.6905, 3.2771, 1.073], [4.5208, 1.2852, 3.1769], [7.9539, 0.6302, 5.2935], [5.6348, 0.6436, 1.0716], [6.8048, 2.6403, 9.5057], [3.3763, 3.2766, 11.6093], [5.6952, 3.2744, 7.3985], [4.5303, 1.2741, 9.5172], [7.9588, 0.6333, 11.6193], [5.6403, 0.6372, 7.4003], [4.5511, 6.5725, 3.1818], [1.123, 7.2018, 5.2808], [3.4291, 7.2079, 1.0648], [2.2821, 5.2641, 3.1624], [5.6964, 4.5573, 5.2988], [3.3948, 4.5799, 1.0612], [4.5449, 6.568, 9.4988], [1.1161, 7.2238, 11.5957], [3.4402, 7.2056, 7.3942], [2.2858, 5.2028, 9.4881], [5.6994, 4.5585, 11.6125], [3.386, 4.5593, 7.4034], [2.2628, 10.4892, 3.1883], [-1.1779, 11.1339, 5.2925], [1.1386, 11.1142, 1.0739], [-0.0008, 9.1326, 3.1815], [3.4347, 8.4794, 5.2878], [1.1124, 8.4848, 1.0667], [2.2713, 10.483, 9.4966], [-1.1594, 11.1336, 11.6126], [1.1663, 11.1266, 7.3939], [0.0128, 9.1279, 9.4995], [3.4309, 8.4796, 11.6044], [1.1153, 8.4789, 7.3893], [11.235, 2.7022, 3.2969], [7.9086, 3.2747, 5.2898], [10.1459, 3.3126, 1.0504], [9.0612, 1.2729, 3.194], [12.6035, 0.6909, 5.2704], [10.0796, 0.5694, 1.0894], [11.3118, 2.604, 9.4497], [7.9084, 3.2762, 11.6101], [10.2225, 3.2867, 7.3848], [9.0671, 1.2706, 9.5089], [12.5295, 0.4981, 11.4613], [10.1719, 0.6319, 7.3932], [9.071, 6.5782, 3.179], [5.6494, 7.1984, 5.2945], [7.9621, 7.1993, 1.0717], [6.8044, 5.1984, 3.1866], [10.2542, 4.5431, 5.2858], [7.8927, 4.5598, 1.0679], [9.0698, 6.5646, 9.5039], [5.6465, 7.1939, 11.6081], [7.9601, 7.1885, 7.4036], [6.8079, 5.195, 9.5059], [10.1876, 4.594, 11.5953], [7.9077, 4.5521, 7.397], [6.8004, 10.4811, 3.1702], [3.4024, 11.1269, 5.304], [5.6285, 11.0226, 1.0985], [4.5381, 9.1192, 3.1772], [7.9835, 8.4482, 5.2895], [5.6404, 8.4625, 1.072], [6.8145, 10.4987, 9.4974], [3.3765, 11.1142, 11.6017], [5.7178, 11.1366, 7.3548], [4.5441, 9.1233, 9.4983], [7.9615, 8.4824, 11.6133], [5.6475, 8.4731, 7.4036], [-1.224, 2.1122, 0.4362], [1.1543, 0.87, 3.8363], [-1.1238, 1.9677, 7.4088], [1.1029, 1.9733, 11.6259], [2.2773, -0.0103, 9.5114], [-3.3815, 5.8826, 1.0694], [-1.1193, 5.8898, 5.2858], [0.034, 3.931, 3.1716], [-3.3962, 5.8799, 7.3894], [-1.1335, 5.9372, 11.5893], [0.0455, 3.9471, 9.4283], [-5.6544, 9.8017, 1.0631], [-3.3688, 9.7688, 5.3137], [-2.2482, 7.8358, 3.1733], [-5.6422, 9.7802, 7.4363], [-3.3793, 9.8075, 11.6117], [-2.247, 7.8437, 9.5008], [3.4091, 1.9773, 1.0733], [5.6551, 1.9519, 5.2804], [6.7821, -0.0031, 3.1827], [3.4244, 1.9531, 7.4194], [5.6723, 1.9595, 11.6126], [6.8101, 0.0015, 9.5067], [1.1508, 5.91, 1.049], [3.4096, 5.8815, 5.2935], [4.5445, 3.9363, 3.1919], [1.1405, 5.8711, 7.3786], [3.4129, 5.8892, 11.6007], [4.5399, 3.9191, 9.5096], [-1.1387, 9.8103, 1.0777], [1.1454, 9.8041, 5.2909], [2.2766, 7.8613, 3.1723], [-1.1215, 9.8031, 7.3935], [1.1377, 9.8125, 11.6091], [2.2792, 7.8459, 9.4928], [7.9228, 1.9524, 1.0719], [10.1966, 1.9488, 5.3142], [11.3193, -0.0123, 3.2119], [7.9313, 1.9538, 7.3989], [10.2483, 1.9455, 11.6291], [11.3313, -0.0175, 9.4647], [5.672, 5.8804, 1.0718], [7.9494, 5.8651, 5.287], [9.0681, 3.9191, 3.1729], [5.6775, 5.8804, 7.4016], [7.9334, 5.885, 11.6119], [9.0698, 3.9188, 9.4968], [3.3785, 9.7828, 1.0709], [5.6724, 9.7681, 5.2891], [6.8124, 7.8555, 3.1874], [3.4085, 9.8001, 7.3933], [5.6761, 9.7939, 11.6159], [6.807, 7.8477, 9.5107]]}}}}, "for reference, copper's vacancy, calculated alike": {"migration barrier, eV": {"r²SCAN": 0.81, "PBEsol": 0.82, "RPBE": 0.69}, "activation energy, with its formation, eV": {"r²SCAN": 1.96, "PBEsol": 2.07, "RPBE": 1.68}}, "doubts": ["Some of these results are doubtful; see the notes after them."], "notes_on_the_results": {"doubts": ["The potential's search left paths untried or unsettled that might be lower.", "The search found other magnetic states, lower by up to 0.12 eV in r²SCAN and 0.04 eV in RPBE. Their energies are used, but their structures weren't relaxed again. r²SCAN tends to overstate metals' magnetism."]}, "run_times": ["r²SCAN relaxation of the crystal, and its stresses in each functional, in our DFT code (9 atoms): 49 s on 16 vCPUs (AMD EPYC).", "r²SCAN relaxation in our DFT code (162 atoms): 15 s on 16 vCPUs (AMD EPYC).", "r²SCAN single point, with a search for lower electronic states, in our DFT code, 22 runs (161 to 162 atoms): 30 to 78 s each on one H200.", "PBEsol single point, with a search for lower electronic states, in our DFT code, 23 runs (161 to 162 atoms): 17 to 36 s each on one H200.", "RPBE single point, with a search for lower electronic states, in our DFT code, 21 runs (161 to 162 atoms): 18 to 34 s each on one H200.", "r²SCAN vibrations in our DFT code, 5 runs (161 to 162 atoms): 15 to 1,253 s each on one H200.", "search for forms and paths on a learned potential (161 atoms): 11,591 s on 16 vCPUs (AMD EPYC).", "r²SCAN single points on proposed structures in our DFT code, 7 runs (161 atoms): 11 to 21 s each on one H200.", "r²SCAN relaxation in our DFT code, 11 runs (161 atoms): 10 to 19 s each on one H200.", "r²SCAN climbing-image elastic band in our DFT code, 16 runs (161 atoms): 26 to 60 s each on one H200.", "r²SCAN climbing-image elastic band in our DFT code (161 atoms): 27 s on one H100.", "r²SCAN relaxation in our DFT code (161 atoms): 10 s on one H100.", "r²SCAN single point, with a search for lower electronic states, in our DFT code (161 atoms): 40 s on one H100.", "RPBE single point, with a search for lower electronic states, in our DFT code, 2 runs (161 atoms): 26 s each on one H100."]}